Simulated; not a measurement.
{"material": "R-3m BaTiF₆(11-20) on Pmn2₁ Cu₂MgSiS₄(010)", "family": "junctions of semiconductors and insulators", "design": {"substrate": "Cu2MgSiS4", "film": "BaTiF6", "fit": 1}, "method": "One abrupt interface between two stoichiometric slabs in vacuum, at 0 K, with the film strained to the substrate. Indices are on the axes of each space group's standard setting. Each crystal was relaxed beforehand in r²SCAN+rVV10 in VASP. The learned potential PET-MAD ranked its faces and endings, and with D3 chose the arrangement, and but for magnetic metals and some other magnets set the film's thinning and inner displacements and each slab's far face, which DFT holds as they are. r²SCAN+rVV10 in our DFT code (PAW, 480 eV, dipole correction) relaxed up to 6 Å on each side of the interface, and the same atoms of each slab alone, for up to three pairs of endings. The values are those of the pair with the highest work of separation less the cost of its two cuts, which is the potential's less what the bare slabs gain in DFT. Band edges are those of the unstrained bulk crystals in HSE06, plus any spin–orbit shift from r²SCAN in VASP, lined up by the atoms' potentials in each slab's middle, and followed to the interface along any field there.", "check_against_measurements": {"summary": "The valence offsets were compared with published measurements on 103 pairs, whatever face was measured, and the conduction offsets on 40, many of them derived from measured gaps. They were 0.91 and 0.93 eV off (root mean square). Half of the valence offsets were within 0.38 eV, but 19 missed by over 1 eV, and the worst by 3.9 eV. Sorted afterwards, those with a face that is said to be made neutral by a partly filled plane, or with a warning of a field, did no better than predicting no change, and those with a gap of over 6 eV were about 1.2 eV off. The work and the dipole are unchecked. About a fifth of the library was added after this comparison: most of its magnets, ordered alloys and semimetals, every crystal of over 24 atoms, and those with Pr, Nd or a noble gas.", "properties": {"valence offset": {"bar": "missed, with a mean error in a change of 0.92 eV, against a bar of 0.35 and 1.76 for predicting no change", "least_change_taken_as_resolved": "0.95 eV"}, "conduction offset": {"bar": "missed, with a mean error in a change of 0.70 eV, against a bar of 0.35 and 1.42 for predicting no change", "least_change_taken_as_resolved": "0.95 eV"}}}, "warnings": ["Nothing tests how far the two crystals would react in time, or whether this interface could be grown. Other faces, endings or oxygen contents can give very different values."], "substrate": {"formula": "Cu2MgSiS4", "space_group": "Pmn2_1", "lattice_lengths_A": [7.507, 6.385, 6.154], "face": "(010)", "cells_in_the_ending": 1, "outer_planes_before_relaxing": "Cu₂S₂, MgSiS at 1.0 Å, S at 1.3 Å", "on_the_relaxed_bare_face": "each element's outermost atom lies at a depth of 0.0 Å for S, 0.7 Å for Cu, 1.0 Å for Si and 1.2 Å for Mg", "hse06_gap_eV": 3.11, "r2scan_rvv10_gap_without_spin_orbit_coupling_eV": 2.24, "spin_orbit_coupling_included": true, "bare_ionisation_energy_eV": 6.01, "bare_electron_affinity_eV": 2.91}, "film": {"formula": "BaTiF6", "space_group": "R-3m", "lattice_lengths_A": [7.346, 7.346, 7.177], "face": "(11-20)", "cells_in_the_ending": 1, "outer_planes_before_relaxing": "F₂, BaTiF₂ at 1.3 Å, F₂ at 2.6 Å", "on_the_relaxed_bare_face": "each element's outermost atom lies at a depth of 0.0 Å for F, 1.2 Å for Ti and 1.5 Å for Ba", "note": "The lattice lengths are the unstrained crystal's, and the bare levels the strained film's.", "hse06_gap_eV": 6.64, "r2scan_rvv10_gap_without_spin_orbit_coupling_eV": 4.98, "spin_orbit_coupling_included": true, "bare_ionisation_energy_eV": 10.6, "bare_electron_affinity_eV": 3.97}, "fit": "3 cells of BaTiF₆(11-20) on 2 of Cu₂MgSiS₄(010), with [0001] along [100], in 92.4 Å² and 216 atoms; the film is strained by +4.6% and −3.3% in the plane and +0.5% along its normal", "values": {"valence_offset_eV": -4.91, "conduction_offset_eV": -1.38, "work_of_separation_J_per_m2": 0.23, "shortest_distance_across_A": 2.23, "interface_dipole_eV": -0.32, "alignment": "staggered (type II), with the lower conduction edge in BaTiF₆ and the higher valence edge in Cu₂MgSiS₄"}, "standard_errors": {}, "definitions": {"valence_offset_eV": "The film's valence edge less the substrate's.", "conduction_offset_eV": "The film's conduction edge less the substrate's.", "work_of_separation_J_per_m2": "The energy to part the interface into two relaxed slabs, with the film still strained.", "shortest_distance_across_A": "The shortest distance between an atom of the substrate and one of the film.", "interface_dipole_eV": "How far joining raises the film's levels against the substrate's, from where a common vacuum level puts them."}, "search": ["the learned potential PET-MAD, with D3's dispersion, relaxed 32 placings, and has a work of separation of 0.32 J/m² for this one", "Cu₂MgSiS₄ ends, before relaxing and in one cell of its face, in Cu₂S₂, MgSiS at 1.0 Å, S at 1.3 Å", "BaTiF₆ ends, before relaxing and in one cell of its face, in F₂, BaTiF₂ at 1.3 Å, F₂ at 2.6 Å"], "other_endings": [], "bonding": "shortest distance across 2.23 Å (F–Mg, the film's atom first); contacts within 1.17 times their covalent radii and 0.7 Å of both atoms' shortest: F–Mg 1.1 per nm² at 2.23 Å", "structure": {"cell_A": [[0.0, 7.507, 0.0], [-12.308, 0.0, 0.0], [0.0, 0.0, 50.4]], "symbols": "S S Cu Cu S Si Mg S S Mg Si S Cu Cu S S S S Cu Cu S Si Mg S S Mg Si S Cu Cu S S S S Cu Cu S Si Mg S S Mg Si S Cu Cu S S S S Cu Cu S Si Mg S S Mg Si S Cu Cu S S S S Cu Cu S Si Mg S S Mg Si S Cu Cu S S S S Cu Cu S Si Mg S S Mg Si S Cu Cu S S F F Ba Ti F F F F F F Ba Ti F F F F F F Ba Ti F F F F F F Ba Ti F F F F F F Ba Ti F F F F F F Ba Ti F F F F F F Ba Ti F F F F F F Ba Ti F F F F F F Ba Ti F F F F F F Ba Ti F F F F F F Ba Ti F F F F F F Ba Ti F F F F F F Ba Ti F F F F F F Ba Ti F F F F F F Ba Ti F F F F", "substrate_atoms": 96, "positions_from_the_learned_potential_A": [[-5.41, 1.72, 6.95], [-5.41, 5.78, 6.95], [-3.33, 1.86, 7.67], [-3.33, 5.64, 7.67], [-2.11, 7.5, 7.86], [-6.1, 7.51, 7.98], [-6.02, 3.75, 8.18], [-2.36, 3.75, 8.33], [-5.48, 0.0, 10.06], [-3.01, 0.0, 10.16], [-3.03, 3.75, 10.37], [-5.17, 3.75, 10.47], [-12.3, 1.83, 11.24], [-12.3, 5.68, 11.24], [-2.26, 2.02, 11.37], [-2.26, 5.49, 11.36], [-5.35, 1.72, 13.41], [-5.35, 5.79, 13.41], [-3.08, 1.9, 13.51], [-3.08, 5.61, 13.51], [-2.09, 0.0, 14.33], [-6.11, 0.0, 14.43], [-6.09, 3.75, 14.58], [-2.39, 3.75, 14.67], [-5.47, 0.0, 16.47], [-3.02, 0.0, 16.57], [-3.03, 3.75, 16.71], [-5.17, 3.75, 16.82], [-0.01, 1.86, 17.63], [-0.01, 5.65, 17.63], [-2.28, 2.03, 17.74], [-2.28, 5.47, 17.74], [-5.31, 1.71, 19.76], [-5.32, 5.76, 19.78], [-3.02, 1.78, 19.91], [-3.03, 5.71, 19.92], [-2.13, 7.5, 20.97], [-6.07, 7.5, 20.77], [-6.06, 3.72, 20.98], [-2.41, 3.74, 20.92], [-5.43, 7.5, 22.82], [-3.08, 0.08, 23.61], [-2.95, 3.77, 22.99], [-5.1, 3.67, 23.25], [-0.04, 1.94, 23.41], [-0.06, 5.66, 23.8], [-2.11, 2.21, 24.12], [-2.24, 5.4, 24.06], [-11.57, 1.72, 6.95], [-11.57, 5.78, 6.95], [-9.49, 1.86, 7.67], [-9.49, 5.64, 7.67], [-8.26, 7.5, 7.86], [-12.26, 7.51, 7.98], [-12.17, 3.75, 8.18], [-8.51, 3.75, 8.33], [-11.63, 0.0, 10.06], [-9.17, 0.0, 10.16], [-9.19, 3.75, 10.37], [-11.32, 3.75, 10.47], [-6.14, 1.83, 11.24], [-6.15, 5.68, 11.24], [-8.42, 2.02, 11.37], [-8.42, 5.49, 11.36], [-11.51, 1.72, 13.41], [-11.51, 5.79, 13.41], [-9.24, 1.9, 13.51], [-9.24, 5.61, 13.51], [-8.24, 0.0, 14.33], [-12.26, 0.0, 14.43], [-12.25, 3.75, 14.58], [-8.55, 3.75, 14.67], [-11.62, 0.0, 16.47], [-9.17, 0.0, 16.57], [-9.18, 3.75, 16.71], [-11.32, 3.75, 16.82], [-6.16, 1.86, 17.63], [-6.16, 5.65, 17.63], [-8.43, 2.03, 17.74], [-8.43, 5.47, 17.74], [-11.53, 1.71, 19.8], [-11.52, 5.81, 19.79], [-9.26, 1.91, 19.9], [-9.25, 5.59, 19.91], [-8.2, 7.51, 20.59], [-0.01, 0.0, 20.85], [-12.26, 3.78, 20.94], [-8.51, 3.75, 21.01], [-11.52, 7.49, 22.84], [-9.08, 7.49, 22.84], [-9.12, 3.75, 23.08], [-11.26, 3.82, 23.18], [-6.32, 1.84, 23.71], [-6.28, 5.53, 23.4], [-8.5, 1.99, 24.06], [-8.38, 5.5, 24.05], [-3.24, 1.15, 43.45], [-1.96, 6.19, 43.45], [-10.81, 1.17, 42.06], [-2.6, 7.42, 42.27], [-4.16, 6.33, 42.28], [-1.05, 1.0, 42.27], [-1.93, 6.29, 40.88], [-3.28, 1.04, 40.89], [-5.39, 6.05, 39.75], [-12.12, 1.3, 39.75], [-0.55, 6.17, 38.47], [-0.55, 2.42, 38.47], [-2.01, 1.24, 38.47], [-3.2, 6.1, 38.46], [-12.16, 1.28, 37.16], [-5.37, 6.06, 37.16], [-3.31, 1.06, 36.08], [-1.89, 6.29, 36.08], [-10.81, 1.17, 34.78], [-2.6, 7.43, 34.78], [-4.06, 6.25, 34.78], [-1.15, 1.1, 34.77], [-1.9, 6.28, 33.47], [-3.31, 1.06, 33.47], [-5.36, 6.07, 32.39], [-12.15, 1.28, 32.39], [-0.52, 6.18, 31.14], [-0.54, 2.45, 31.11], [-2.06, 1.38, 30.99], [-3.16, 6.06, 31.14], [-12.16, 1.33, 29.75], [-5.34, 6.1, 29.82], [-3.46, 1.19, 28.23], [-1.96, 6.76, 28.98], [-2.5, 3.64, 27.49], [-2.57, 7.32, 27.35], [-3.97, 6.05, 27.46], [-1.21, 1.09, 27.01], [-1.5, 6.01, 26.67], [-3.35, 0.17, 25.63], [-7.35, 3.65, 43.45], [-6.06, 1.18, 43.45], [-2.6, 3.67, 42.06], [-6.71, 2.42, 42.27], [-8.26, 1.33, 42.28], [-5.15, 3.5, 42.27], [-6.03, 1.29, 40.88], [-7.38, 3.55, 40.89], [-9.49, 1.05, 39.75], [-3.91, 3.8, 39.75], [-4.65, 1.17, 38.47], [-4.66, 4.92, 38.47], [-6.11, 3.74, 38.47], [-7.3, 1.1, 38.46], [-3.95, 3.78, 37.16], [-9.47, 1.06, 37.16], [-7.41, 3.56, 36.08], [-5.99, 1.28, 36.08], [-2.6, 3.67, 34.78], [-6.71, 2.42, 34.78], [-8.16, 1.24, 34.78], [-5.25, 3.6, 34.77], [-6.0, 1.28, 33.47], [-7.42, 3.56, 33.47], [-9.47, 1.06, 32.39], [-3.94, 3.78, 32.39], [-4.66, 1.16, 31.09], [-4.63, 4.93, 31.12], [-6.11, 3.8, 31.06], [-7.27, 1.07, 31.06], [-3.9, 3.81, 29.8], [-9.46, 1.07, 29.78], [-7.3, 3.49, 28.69], [-6.05, 1.14, 28.58], [-6.66, 6.1, 27.55], [-6.66, 2.39, 27.3], [-8.24, 1.37, 27.21], [-5.05, 3.35, 27.3], [-6.02, 1.24, 25.96], [-7.21, 3.75, 26.19], [-11.45, 6.15, 43.45], [-10.16, 3.68, 43.45], [-6.7, 6.17, 42.06], [-10.81, 4.92, 42.27], [-0.05, 3.83, 42.28], [-9.25, 6.01, 42.27], [-10.14, 3.79, 40.88], [-11.49, 6.05, 40.89], [-1.29, 3.55, 39.75], [-8.02, 6.3, 39.75], [-8.76, 3.67, 38.47], [-8.76, 7.43, 38.47], [-10.21, 6.25, 38.47], [-11.41, 3.6, 38.46], [-8.06, 6.28, 37.16], [-1.26, 3.56, 37.16], [-11.52, 6.07, 36.08], [-10.1, 3.78, 36.08], [-6.71, 6.17, 34.78], [-10.81, 4.92, 34.78], [-12.26, 3.74, 34.78], [-9.36, 6.1, 34.77], [-10.11, 3.78, 33.47], [-11.52, 6.06, 33.47], [-1.26, 3.56, 32.39], [-8.05, 6.29, 32.39], [-8.73, 3.68, 31.1], [-8.75, 7.43, 31.11], [-10.23, 6.31, 31.02], [-11.34, 3.54, 31.09], [-8.02, 6.29, 29.8], [-1.2, 3.66, 29.81], [-11.58, 6.12, 28.44], [-10.08, 3.92, 28.68], [-10.81, 1.21, 27.5], [-10.75, 4.92, 27.24], [-12.23, 3.73, 27.23], [-9.26, 6.09, 27.26], [-10.01, 3.63, 26.16], [-11.33, 5.98, 25.8]], "relaxed_positions_A": [[-5.41, 1.72, 6.95], [-5.41, 5.78, 6.95], [-3.33, 1.86, 7.67], [-3.33, 5.64, 7.67], [-2.11, 7.5, 7.86], [-6.1, 7.51, 7.98], [-6.02, 3.75, 8.18], [-2.36, 3.75, 8.33], [-5.48, 0.0, 10.06], [-3.01, 0.0, 10.16], [-3.03, 3.75, 10.37], [-5.17, 3.75, 10.47], [-12.3, 1.83, 11.24], [-12.3, 5.68, 11.24], [-2.26, 2.02, 11.37], [-2.26, 5.49, 11.36], [-5.35, 1.72, 13.41], [-5.35, 5.79, 13.41], [-3.08, 1.9, 13.51], [-3.08, 5.61, 13.51], [-2.09, 0.0, 14.33], [-6.11, 0.0, 14.43], [-6.09, 3.75, 14.58], [-2.39, 3.75, 14.67], [-5.47, 0.0, 16.47], [-3.02, 0.0, 16.57], [-3.03, 3.75, 16.71], [-5.17, 3.75, 16.82], [-0.01, 1.86, 17.63], [-0.01, 5.65, 17.63], [-2.28, 2.03, 17.74], [-2.28, 5.47, 17.74], [-5.31, 1.72, 19.77], [-5.32, 5.76, 19.78], [-3.04, 1.81, 19.91], [-3.05, 5.69, 19.91], [-2.13, 7.51, 20.95], [-6.07, 7.5, 20.76], [-6.08, 3.72, 20.97], [-2.4, 3.75, 20.97], [-5.42, 7.5, 22.82], [-3.04, 0.05, 23.46], [-2.96, 3.77, 23.01], [-5.12, 3.69, 23.26], [-0.07, 1.93, 23.47], [-0.11, 5.64, 23.72], [-2.15, 2.18, 24.15], [-2.27, 5.39, 24.14], [-11.57, 1.72, 6.95], [-11.57, 5.78, 6.95], [-9.49, 1.86, 7.67], [-9.49, 5.64, 7.67], [-8.26, 7.5, 7.86], [-12.26, 7.51, 7.98], [-12.17, 3.75, 8.18], [-8.51, 3.75, 8.33], [-11.63, 0.0, 10.06], [-9.17, 0.0, 10.16], [-9.19, 3.75, 10.37], [-11.32, 3.75, 10.47], [-6.14, 1.83, 11.24], [-6.15, 5.68, 11.24], [-8.42, 2.02, 11.37], [-8.42, 5.49, 11.36], [-11.51, 1.72, 13.41], [-11.51, 5.79, 13.41], [-9.24, 1.9, 13.51], [-9.24, 5.61, 13.51], [-8.24, 0.0, 14.33], [-12.26, 0.0, 14.43], [-12.25, 3.75, 14.58], [-8.55, 3.75, 14.67], [-11.62, 0.0, 16.47], [-9.17, 0.0, 16.57], [-9.18, 3.75, 16.71], [-11.32, 3.75, 16.82], [-6.16, 1.86, 17.63], [-6.16, 5.65, 17.63], [-8.43, 2.03, 17.74], [-8.43, 5.47, 17.74], [-11.53, 1.72, 19.81], [-11.52, 5.81, 19.8], [-9.26, 1.91, 19.89], [-9.25, 5.6, 19.89], [-8.2, 7.51, 20.61], [-0.0, 0.0, 20.84], [-12.24, 3.78, 20.96], [-8.54, 3.76, 21.04], [-11.54, 7.49, 22.86], [-9.08, 7.49, 22.84], [-9.12, 3.75, 23.11], [-11.28, 3.81, 23.23], [-6.34, 1.86, 23.62], [-6.3, 5.55, 23.44], [-8.49, 1.98, 24.09], [-8.4, 5.51, 24.09], [-3.25, 1.14, 43.42], [-1.96, 6.18, 43.42], [-10.81, 1.16, 42.03], [-2.61, 7.41, 42.24], [-4.16, 6.32, 42.25], [-1.05, 0.99, 42.24], [-1.93, 6.28, 40.86], [-3.28, 1.03, 40.86], [-5.4, 6.04, 39.73], [-12.12, 1.29, 39.73], [-0.55, 6.16, 38.44], [-0.56, 2.41, 38.44], [-2.01, 1.23, 38.44], [-3.2, 6.09, 38.44], [-12.16, 1.27, 37.13], [-5.37, 6.05, 37.13], [-3.31, 1.05, 36.05], [-1.9, 6.28, 36.05], [-10.81, 1.16, 34.75], [-2.61, 7.42, 34.75], [-4.06, 6.24, 34.75], [-1.15, 1.09, 34.75], [-1.9, 6.27, 33.44], [-3.32, 1.05, 33.44], [-5.37, 6.06, 32.36], [-12.15, 1.27, 32.36], [-0.52, 6.16, 31.06], [-0.54, 2.44, 31.07], [-2.06, 1.37, 31.0], [-3.15, 6.04, 31.15], [-12.15, 1.31, 29.74], [-5.34, 6.1, 29.8], [-3.49, 1.22, 28.22], [-2.0, 6.84, 29.03], [-2.52, 3.63, 27.35], [-2.58, 7.34, 27.34], [-3.96, 6.03, 27.49], [-1.22, 1.12, 27.04], [-1.46, 6.03, 26.76], [-3.34, 0.15, 25.66], [-7.35, 3.64, 43.42], [-6.06, 1.17, 43.42], [-2.61, 3.66, 42.03], [-6.71, 2.41, 42.24], [-8.26, 1.32, 42.25], [-5.16, 3.5, 42.24], [-6.04, 1.28, 40.86], [-7.39, 3.54, 40.86], [-9.5, 1.04, 39.73], [-3.92, 3.79, 39.73], [-4.66, 1.16, 38.44], [-4.66, 4.91, 38.44], [-6.11, 3.74, 38.44], [-7.31, 1.09, 38.44], [-3.96, 3.77, 37.13], [-9.47, 1.05, 37.13], [-7.42, 3.56, 36.05], [-6.0, 1.27, 36.05], [-2.61, 3.66, 34.75], [-6.71, 2.41, 34.75], [-8.16, 1.23, 34.75], [-5.26, 3.59, 34.75], [-6.01, 1.27, 33.44], [-7.42, 3.55, 33.44], [-9.47, 1.05, 32.36], [-3.95, 3.78, 32.36], [-4.66, 1.16, 30.99], [-4.63, 4.92, 31.08], [-6.11, 3.78, 31.06], [-7.28, 1.08, 31.08], [-3.89, 3.81, 29.77], [-9.48, 1.06, 29.76], [-7.32, 3.49, 28.71], [-6.08, 1.16, 28.66], [-6.65, 6.13, 27.47], [-6.68, 2.38, 27.32], [-8.25, 1.35, 27.27], [-5.08, 3.36, 27.35], [-6.02, 1.17, 26.07], [-7.23, 3.73, 26.22], [-11.45, 6.14, 43.42], [-10.16, 3.67, 43.42], [-6.71, 6.16, 42.03], [-10.81, 4.91, 42.24], [-0.06, 3.82, 42.25], [-9.26, 6.0, 42.24], [-10.14, 3.78, 40.86], [-11.49, 6.04, 40.86], [-1.29, 3.54, 39.73], [-8.02, 6.29, 39.73], [-8.76, 3.66, 38.44], [-8.76, 7.42, 38.44], [-10.21, 6.24, 38.44], [-11.41, 3.59, 38.44], [-8.06, 6.27, 37.13], [-1.27, 3.55, 37.13], [-11.52, 6.06, 36.05], [-10.1, 3.78, 36.05], [-6.71, 6.16, 34.75], [-10.81, 4.91, 34.75], [-12.27, 3.74, 34.75], [-9.36, 6.09, 34.75], [-10.11, 3.77, 33.44], [-11.52, 6.05, 33.44], [-1.26, 3.56, 32.36], [-8.05, 6.28, 32.36], [-8.73, 3.68, 31.03], [-8.74, 7.43, 31.07], [-10.22, 6.29, 31.01], [-11.36, 3.55, 31.1], [-7.98, 6.29, 29.79], [-1.21, 3.63, 29.77], [-11.59, 6.1, 28.52], [-10.1, 3.92, 28.73], [-10.83, 1.19, 27.43], [-10.75, 4.93, 27.27], [-12.23, 3.74, 27.26], [-9.26, 6.09, 27.36], [-10.0, 3.64, 26.22], [-11.31, 6.04, 25.9]], "largest_force_eV_per_A": 0.059}, "run_times": ["structure search with the learned potential PET-MAD and D3 (216 atoms): 410 s on 16 vCPUs (Intel Xeon).", "r²SCAN+rVV10 potentials and edges of a bulk crystal in our DFT code, 2 runs (8 to 16 atoms): 5 to 19 s each on 16 vCPUs (AMD EPYC, Intel Xeon).", "HSE06 band edges of a bulk crystal in our DFT code, 2 runs (8 to 16 atoms): 7 to 22 s each on 16 vCPUs (AMD EPYC, Intel Xeon).", "r²SCAN+rVV10 relaxation of a slab in our DFT code, 3 runs (96 to 216 atoms): 82 to 746 s each on 16 vCPUs (Intel Xeon).", "r²SCAN+rVV10 single point of a slab in our DFT code, 3 runs (96 to 216 atoms): 80 to 428 s each on 16 vCPUs (Intel Xeon)."]}